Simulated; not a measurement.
{"material": "F-43m AlP(100) on C2/m AlNbO₄(001)", "family": "junctions of semiconductors and insulators", "design": {"substrate": "AlNbO4", "film": "AlP", "fit": 1}, "method": "One abrupt interface between two stoichiometric slabs in vacuum, at 0 K, with the film strained to the substrate. Indices are on the axes of each space group's standard setting. Each crystal was relaxed beforehand in r²SCAN+rVV10 in VASP. The learned potential PET-MAD ranked its faces and endings, and with D3 chose the arrangement, and but for magnetic metals and some other magnets set the film's thinning and inner displacements and each slab's far face, which DFT holds as they are. r²SCAN+rVV10 in our DFT code (PAW, 480 eV, dipole correction) relaxed up to 6 Å on each side of the interface, and the same atoms of each slab alone, for up to three pairs of endings. The values are those of the pair with the highest work of separation less the cost of its two cuts, which is the potential's less what the bare slabs gain in DFT. Band edges are those of the unstrained bulk crystals in HSE06, plus any spin–orbit shift from r²SCAN in VASP, lined up by the atoms' potentials in each slab's middle, and followed to the interface along any field there.", "check_against_measurements": {"summary": "The valence offsets were compared with published measurements on 103 pairs, whatever face was measured, and the conduction offsets on 40, many of them derived from measured gaps. They were 0.91 and 0.93 eV off (root mean square). Half of the valence offsets were within 0.38 eV, but 19 missed by over 1 eV, and the worst by 3.9 eV. Sorted afterwards, those with a face that is said to be made neutral by a partly filled plane, or with a warning of a field, did no better than predicting no change, and those with a gap of over 6 eV were about 1.2 eV off. The work and the dipole are unchecked. About a fifth of the library was added after this comparison: most of its magnets, ordered alloys and semimetals, every crystal of over 24 atoms, and those with Pr, Nd or a noble gas.", "properties": {"valence offset": {"bar": "missed, with a mean error in a change of 0.92 eV, against a bar of 0.35 and 1.76 for predicting no change", "least_change_taken_as_resolved": "0.95 eV"}, "conduction offset": {"bar": "missed, with a mean error in a change of 0.70 eV, against a bar of 0.35 and 1.42 for predicting no change", "least_change_taken_as_resolved": "0.95 eV"}}}, "known_limit": "Our DFT code often warns that a k-mesh, which is shifted off Γ, lacks the crystal's symmetry. For 107 bulk crystals with that warning, the HSE06 gaps were within 0.1 eV of VASP's. Its effect on the slabs is untested.", "warnings": ["Nothing tests how far the two crystals would react in time, or whether this interface could be grown. Other faces, endings or oxygen contents can give very different values."], "caution": "Some of these results are doubtful; see the notes after them.", "substrate": {"formula": "AlNbO4", "space_group": "C2/m", "lattice_lengths_A": [12.107, 3.755, 6.469], "face": "(001)", "cells_in_the_ending": 1, "outer_planes_before_relaxing": "AlO₂, NbO at 0.5 Å, O at 2.1 Å, O at 2.4 Å", "on_the_relaxed_bare_face": "each element's outermost atom lies at a depth of 0.0 Å for O, 0.4 Å for Al and 0.6 Å for Nb", "hse06_gap_eV": 5.12, "r2scan_rvv10_gap_without_spin_orbit_coupling_eV": 4.04, "spin_orbit_coupling_included": true, "bare_ionisation_energy_eV": 8.36, "bare_electron_affinity_eV": 3.25}, "film": {"formula": "AlP", "space_group": "F-43m", "lattice_lengths_A": [5.464, 5.464, 5.464], "face": "(100)", "cells_in_the_ending": 2, "outer_planes_before_relaxing": "Al, P₂ at 1.4 Å, Al₂ at 2.7 Å", "on_the_relaxed_bare_face": "each element's outermost atom lies at a depth of 0.0 Å for P and 0.1 Å for Al", "note": "The lattice lengths are the unstrained crystal's, and the bare levels the strained film's.", "hse06_gap_eV": 2.27, "r2scan_rvv10_gap_without_spin_orbit_coupling_eV": 1.86, "spin_orbit_coupling_included": false, "bare_ionisation_energy_eV": 6.6, "bare_electron_affinity_eV": 4.33}, "fit": "6 cells of AlP(100) on 4 of AlNbO₄(001), with [011] along [010], in 90.9 Å² and 228 atoms; the film is strained by +4.5% and −2.8% in the plane and −0.8% along its normal", "values": {"valence_offset_eV": 3.61, "conduction_offset_eV": 0.76, "work_of_separation_J_per_m2": 0.88, "shortest_distance_across_A": 1.83, "interface_dipole_eV": 1.85, "alignment": "staggered (type II), with the lower conduction edge in AlNbO₄ and the higher valence edge in AlP"}, "standard_errors": {}, "definitions": {"valence_offset_eV": "The film's valence edge less the substrate's.", "conduction_offset_eV": "The film's conduction edge less the substrate's.", "work_of_separation_J_per_m2": "The energy to part the interface into two relaxed slabs, with the film still strained.", "shortest_distance_across_A": "The shortest distance between an atom of the substrate and one of the film.", "interface_dipole_eV": "How far joining raises the film's levels against the substrate's, from where a common vacuum level puts them."}, "search": ["the learned potential PET-MAD, with D3's dispersion, relaxed 32 placings of 2 pairs of endings, and has a work of separation of 0.89 J/m² for this one", "AlNbO₄ ends, before relaxing and in one cell of its face, in AlO₂, NbO at 0.5 Å, O at 2.1 Å, O at 2.4 Å", "AlP(100) is made neutral by a partly filled outer plane, and ends, before relaxing and in 2 cells of its face, in Al, P₂ at 1.4 Å, Al₂ at 2.7 Å"], "other_endings": ["in the same DFT with AlP ending in P, Al₂ at 1.4 Å, P₂ at 2.7 Å, which ranks 0.98 J/m² behind: valence offset +0.87 eV, conduction offset −1.98 eV, dipole −0.08 eV and work of separation 0.19 J/m², with a bare ionisation energy of 7.41 eV for AlP and P–Al nearest across (its joined cell's furthest atom, of Al, moved 0.47 Å; less sure, for states deep in a bare slab's gap)"], "bonding": "shortest distance across 1.83 Å (Al–O, the film's atom first); contacts within 1.17 times their covalent radii and 0.7 Å of both atoms' shortest: Al–O 3.3 per nm² at 1.83–1.90 Å, P–Al 1.1 per nm² at 2.61 Å, P–Nb 2.2 per nm² at 2.98–3.02 Å", "structure": {"cell_A": [[7.51, 0.0, 0.0], [-3.755, 12.107, 0.0], [0.0, 0.0, 50.4]], "symbols": "O O Al O Nb O O Nb O Al O O O O Al O Nb O O Nb O Al O O O O Al O Nb O O Nb O Al O O O O Al O Nb O O Nb O Al O O O O Al O Nb O O Nb O Al O O O O Al O Nb O O Nb O Al O O O O Al O Nb O O Nb O Al O O O O Al O Nb O O Nb O Al O O O O Al O Nb O O Nb O Al O O O O Al O Nb O O Nb O Al O O O O Al O Nb O O Nb O Al O O O O Al O Nb O O Nb O Al O O Al P P Al Al P P Al Al P P Al Al P P Al Al P P Al Al P P Al Al P P Al Al P P Al Al P P Al Al P P Al Al P P Al Al P P Al Al P P Al Al P P Al Al P P Al Al P P Al Al P P Al Al P P Al Al P P Al Al P P Al Al P P Al", "substrate_atoms": 144, "positions_from_the_learned_potential_A": [[1.88, 2.04, 7.26], [0.0, 4.27, 7.39], [1.88, 3.84, 7.64], [1.88, 5.83, 7.52], [1.88, 0.3, 7.91], [1.88, 3.74, 9.43], [1.88, 0.44, 9.7], [1.87, 3.88, 11.21], [-0.0, 4.41, 11.41], [1.88, 0.29, 11.55], [1.88, 6.0, 11.77], [1.88, 2.11, 11.8], [1.88, 4.05, 13.5], [1.88, 0.17, 13.53], [1.88, 5.88, 13.74], [-0.0, 1.76, 13.91], [1.88, 2.28, 14.11], [1.88, 5.72, 15.56], [1.88, 2.42, 15.9], [1.88, 5.86, 17.35], [1.88, 0.33, 17.56], [1.88, 2.27, 17.73], [0.0, 1.92, 17.94], [1.88, 4.1, 17.97], [1.88, 6.04, 19.64], [1.89, 2.14, 19.71], [0.0, 1.8, 19.94], [0.0, 3.74, 19.96], [1.86, 4.27, 20.19], [0.0, 1.78, 21.83], [1.7, 4.44, 21.97], [-0.0, 1.79, 23.64], [1.87, 2.46, 23.88], [1.95, 4.38, 23.7], [0.0, 4.09, 24.27], [0.0, 0.04, 24.03], [-0.0, 8.1, 7.26], [-1.88, 10.33, 7.39], [0.0, 9.89, 7.64], [0.0, 11.88, 7.52], [-0.0, 6.36, 7.91], [-0.0, 9.79, 9.43], [-0.0, 6.49, 9.7], [-0.0, 9.94, 11.21], [-1.88, 10.46, 11.41], [-0.0, 6.34, 11.55], [0.0, 12.05, 11.77], [-0.0, 8.17, 11.8], [-0.0, 10.1, 13.5], [-0.0, 6.23, 13.53], [0.0, 11.93, 13.74], [-1.88, 7.81, 13.91], [-0.0, 8.34, 14.11], [0.0, 11.77, 15.56], [-0.0, 8.48, 15.9], [0.0, 11.92, 17.35], [-0.0, 6.39, 17.56], [-0.0, 8.32, 17.73], [-1.88, 7.97, 17.94], [-0.0, 10.15, 17.97], [-0.0, 12.09, 19.71], [0.0, 8.2, 19.71], [-1.88, 7.87, 19.86], [-1.87, 9.81, 20.07], [0.0, 10.33, 20.3], [-2.0, 7.69, 21.7], [0.0, 10.48, 22.1], [-1.87, 7.84, 23.46], [0.0, 8.28, 23.75], [0.0, 10.25, 23.91], [-1.89, 9.84, 24.0], [5.61, 6.12, 24.11], [5.63, 2.04, 7.26], [3.76, 4.27, 7.39], [5.63, 3.84, 7.64], [5.63, 5.83, 7.52], [5.63, 0.3, 7.91], [5.63, 3.74, 9.43], [5.63, 0.44, 9.7], [5.63, 3.88, 11.21], [3.75, 4.41, 11.41], [5.63, 0.29, 11.55], [5.63, 6.0, 11.77], [5.63, 2.11, 11.8], [5.63, 4.05, 13.5], [5.63, 0.17, 13.53], [5.63, 5.88, 13.74], [3.75, 1.76, 13.91], [5.63, 2.28, 14.11], [5.63, 5.72, 15.56], [5.63, 2.42, 15.9], [5.63, 5.86, 17.35], [5.63, 0.33, 17.56], [5.63, 2.27, 17.73], [3.75, 1.92, 17.94], [5.63, 4.1, 17.97], [5.62, 6.04, 19.64], [5.63, 2.14, 19.71], [3.76, 1.8, 19.92], [3.76, 3.74, 20.12], [5.65, 4.27, 20.19], [3.75, 1.66, 21.84], [5.81, 4.44, 21.97], [3.75, 1.93, 23.6], [5.64, 2.45, 23.88], [5.56, 4.38, 23.7], [3.76, 3.98, 23.8], [3.76, 0.03, 24.33], [3.75, 8.1, 7.26], [1.88, 10.33, 7.39], [3.76, 9.89, 7.64], [3.76, 11.88, 7.52], [3.75, 6.36, 7.91], [3.75, 9.79, 9.43], [3.75, 6.49, 9.7], [3.75, 9.94, 11.21], [1.88, 10.46, 11.41], [3.75, 6.34, 11.55], [3.76, 12.05, 11.77], [3.75, 8.17, 11.8], [3.75, 10.1, 13.5], [3.75, 6.23, 13.53], [3.75, 11.93, 13.74], [1.88, 7.81, 13.91], [3.75, 8.34, 14.11], [3.75, 11.77, 15.56], [3.75, 8.48, 15.9], [3.75, 11.92, 17.35], [3.75, 6.39, 17.56], [3.75, 8.32, 17.73], [1.88, 7.97, 17.94], [3.75, 10.15, 17.97], [3.75, 12.08, 19.77], [3.76, 8.22, 19.67], [1.88, 7.87, 19.86], [1.87, 9.81, 20.07], [3.76, 10.3, 20.32], [1.99, 7.69, 21.7], [3.76, 10.25, 22.12], [1.87, 7.84, 23.46], [3.76, 8.17, 24.27], [3.76, 10.34, 23.99], [1.9, 9.84, 24.0], [1.91, 6.12, 24.11], [-1.87, 6.12, 43.14], [-0.28, 2.09, 43.06], [0.29, 6.12, 43.07], [3.76, 4.11, 41.71], [0.01, 4.11, 41.72], [1.88, 4.09, 40.28], [5.64, 4.12, 40.28], [1.88, 2.09, 38.98], [5.64, 2.08, 39.0], [0.01, 2.08, 37.58], [0.01, 6.11, 37.58], [0.01, 0.06, 36.28], [0.01, 4.1, 36.28], [1.88, 4.1, 34.87], [5.64, 4.1, 34.87], [-1.87, 6.11, 33.57], [5.64, 2.08, 33.57], [0.01, 2.08, 32.16], [0.01, 6.11, 32.16], [0.01, 0.06, 30.83], [0.01, 4.09, 30.86], [1.88, 4.07, 29.48], [5.64, 4.07, 29.48], [1.88, 2.09, 28.09], [5.65, 2.09, 28.09], [0.01, 2.05, 26.67], [0.0, 6.36, 26.81], [0.0, 4.24, 26.07], [1.88, 2.08, 43.14], [-0.28, 10.16, 43.06], [4.05, 2.09, 43.07], [0.01, 0.07, 41.71], [3.76, 0.07, 41.72], [5.64, 0.05, 40.28], [1.88, 0.08, 40.28], [1.88, 10.16, 38.98], [-1.87, 10.16, 39.0], [0.01, 10.15, 37.58], [3.76, 2.08, 37.58], [0.01, 8.13, 36.28], [3.76, 0.06, 36.28], [5.64, 0.06, 34.87], [1.88, 0.06, 34.87], [1.88, 2.08, 33.57], [-1.87, 10.15, 33.57], [0.01, 10.15, 32.16], [3.76, 2.08, 32.16], [0.01, 8.14, 30.85], [3.76, 0.06, 30.83], [5.64, 0.06, 29.42], [1.88, 0.06, 29.42], [1.88, 10.14, 28.09], [-1.86, 10.14, 28.09], [0.01, 9.99, 26.66], [3.76, 2.23, 26.68], [3.77, 0.06, 26.14], [1.88, 10.15, 43.14], [3.47, 6.12, 43.06], [4.05, 10.16, 43.07], [0.01, 8.14, 41.71], [3.76, 8.14, 41.72], [-1.87, 8.12, 40.28], [1.88, 8.15, 40.28], [-1.87, 6.12, 38.98], [1.88, 6.12, 39.0], [3.76, 6.11, 37.58], [3.76, 10.15, 37.58], [3.76, 4.1, 36.28], [3.76, 8.13, 36.28], [-1.87, 8.13, 34.87], [1.88, 8.13, 34.87], [1.88, 10.15, 33.57], [1.88, 6.11, 33.57], [3.76, 6.11, 32.16], [3.76, 10.15, 32.16], [3.76, 4.09, 30.86], [3.76, 8.14, 30.86], [-1.87, 8.16, 29.47], [1.89, 8.16, 29.47], [-1.86, 6.11, 28.19], [1.87, 6.11, 28.19], [3.76, 5.87, 26.82], [3.76, 10.19, 26.66], [3.76, 7.98, 26.13]], "relaxed_positions_A": [[1.88, 2.04, 7.26], [0.0, 4.27, 7.39], [1.88, 3.84, 7.64], [1.88, 5.83, 7.52], [1.88, 0.3, 7.91], [1.88, 3.74, 9.43], [1.88, 0.44, 9.7], [1.87, 3.88, 11.21], [-0.0, 4.41, 11.41], [1.88, 0.29, 11.55], [1.88, 6.0, 11.77], [1.88, 2.11, 11.8], [1.88, 4.05, 13.5], [1.88, 0.17, 13.53], [1.88, 5.88, 13.74], [0.0, 1.76, 13.91], [1.88, 2.28, 14.11], [1.88, 5.72, 15.56], [1.88, 2.42, 15.9], [1.88, 5.86, 17.35], [1.88, 0.33, 17.56], [1.88, 2.27, 17.73], [0.0, 1.92, 17.94], [1.88, 4.1, 17.97], [1.88, 6.04, 19.62], [1.89, 2.14, 19.71], [0.0, 1.79, 19.97], [0.0, 3.73, 19.96], [1.86, 4.26, 20.2], [0.0, 1.8, 21.84], [1.71, 4.45, 21.97], [0.0, 1.79, 23.66], [1.87, 2.45, 23.87], [1.95, 4.37, 23.72], [0.0, 4.08, 24.26], [0.0, 0.03, 24.0], [-0.0, 8.1, 7.26], [-1.88, 10.33, 7.39], [0.0, 9.89, 7.64], [0.0, 11.88, 7.52], [-0.0, 6.36, 7.91], [-0.0, 9.79, 9.43], [-0.0, 6.49, 9.7], [-0.0, 9.94, 11.21], [-1.88, 10.46, 11.41], [0.0, 6.34, 11.55], [0.0, 12.05, 11.77], [-0.0, 8.17, 11.8], [0.0, 10.1, 13.5], [0.0, 6.23, 13.53], [0.0, 11.93, 13.74], [-1.88, 7.81, 13.91], [0.0, 8.34, 14.11], [0.0, 11.77, 15.56], [0.0, 8.48, 15.9], [0.0, 11.92, 17.35], [0.0, 6.39, 17.56], [0.0, 8.32, 17.73], [-1.88, 7.97, 17.94], [0.0, 10.15, 17.97], [0.0, 12.09, 19.69], [0.0, 8.2, 19.71], [-1.89, 7.87, 19.88], [-1.87, 9.8, 20.07], [0.0, 10.33, 20.31], [-2.01, 7.68, 21.69], [0.0, 10.47, 22.09], [-1.87, 7.83, 23.46], [0.0, 8.26, 23.71], [0.0, 10.23, 23.94], [-1.89, 9.83, 23.98], [5.61, 6.11, 24.1], [5.63, 2.04, 7.26], [3.76, 4.27, 7.39], [5.63, 3.84, 7.64], [5.63, 5.83, 7.52], [5.63, 0.3, 7.91], [5.63, 3.74, 9.43], [5.63, 0.44, 9.7], [5.63, 3.88, 11.21], [3.75, 4.41, 11.41], [5.63, 0.29, 11.55], [5.63, 6.0, 11.77], [5.63, 2.11, 11.8], [5.63, 4.05, 13.5], [5.63, 0.17, 13.53], [5.63, 5.88, 13.74], [3.75, 1.76, 13.91], [5.63, 2.28, 14.11], [5.63, 5.72, 15.56], [5.63, 2.42, 15.9], [5.63, 5.86, 17.35], [5.63, 0.33, 17.56], [5.63, 2.27, 17.73], [3.75, 1.92, 17.94], [5.63, 4.1, 17.97], [5.63, 6.04, 19.62], [5.63, 2.14, 19.71], [3.76, 1.8, 19.96], [3.76, 3.73, 20.13], [5.65, 4.26, 20.2], [3.76, 1.64, 21.85], [5.8, 4.45, 21.97], [3.76, 1.91, 23.63], [5.64, 2.45, 23.87], [5.57, 4.37, 23.72], [3.76, 3.97, 23.78], [3.76, 0.02, 24.31], [3.75, 8.1, 7.26], [1.88, 10.33, 7.39], [3.76, 9.89, 7.64], [3.76, 11.88, 7.52], [3.75, 6.36, 7.91], [3.75, 9.79, 9.43], [3.75, 6.49, 9.7], [3.75, 9.94, 11.21], [1.88, 10.46, 11.41], [3.75, 6.34, 11.55], [3.76, 12.05, 11.77], [3.75, 8.17, 11.8], [3.75, 10.1, 13.5], [3.75, 6.23, 13.53], [3.75, 11.93, 13.74], [1.88, 7.81, 13.91], [3.75, 8.34, 14.11], [3.75, 11.77, 15.56], [3.75, 8.48, 15.9], [3.75, 11.92, 17.35], [3.75, 6.39, 17.56], [3.75, 8.32, 17.73], [1.88, 7.97, 17.94], [3.75, 10.15, 17.97], [3.76, 12.08, 19.75], [3.76, 8.22, 19.66], [1.89, 7.87, 19.88], [1.87, 9.8, 20.07], [3.76, 10.3, 20.33], [2.02, 7.68, 21.69], [3.76, 10.27, 22.12], [1.87, 7.83, 23.46], [3.76, 8.18, 24.26], [3.76, 10.32, 24.03], [1.89, 9.83, 23.98], [1.9, 6.11, 24.1], [-1.88, 6.11, 43.13], [-0.29, 2.08, 43.05], [0.29, 6.12, 43.05], [3.76, 4.1, 41.7], [0.0, 4.1, 41.7], [1.88, 4.08, 40.27], [5.63, 4.11, 40.27], [1.88, 2.08, 38.97], [5.63, 2.08, 38.99], [0.0, 2.07, 37.57], [0.0, 6.11, 37.57], [0.0, 0.05, 36.27], [0.0, 4.09, 36.27], [1.88, 4.09, 34.86], [5.63, 4.09, 34.86], [-1.87, 6.11, 33.56], [5.64, 2.07, 33.56], [0.0, 2.07, 32.15], [0.0, 6.11, 32.15], [0.0, 0.05, 30.83], [0.0, 4.08, 30.86], [1.88, 4.06, 29.45], [5.64, 4.06, 29.45], [1.87, 2.08, 28.09], [5.64, 2.08, 28.09], [0.0, 2.02, 26.63], [0.0, 6.36, 26.79], [0.0, 4.24, 26.08], [1.88, 2.07, 43.13], [-0.29, 10.15, 43.05], [4.04, 2.08, 43.05], [0.0, 0.06, 41.7], [3.76, 0.06, 41.7], [5.63, 0.04, 40.27], [1.88, 0.07, 40.27], [1.88, 10.15, 38.97], [-1.88, 10.15, 38.99], [0.0, 10.14, 37.57], [3.76, 2.07, 37.57], [0.0, 8.12, 36.27], [3.76, 0.05, 36.27], [5.63, 0.05, 34.86], [1.88, 0.05, 34.86], [1.88, 2.07, 33.56], [-1.87, 10.14, 33.56], [0.0, 10.14, 32.15], [3.76, 2.07, 32.15], [0.0, 8.13, 30.85], [3.76, 0.05, 30.83], [5.63, 0.05, 29.39], [1.88, 0.05, 29.39], [1.88, 10.13, 28.08], [-1.87, 10.13, 28.08], [0.0, 9.97, 26.63], [3.76, 2.24, 26.63], [3.76, 0.05, 26.14], [1.88, 10.14, 43.13], [3.47, 6.11, 43.05], [4.04, 10.15, 43.05], [0.0, 8.13, 41.7], [3.76, 8.13, 41.7], [-1.88, 8.11, 40.27], [1.88, 8.15, 40.27], [-1.88, 6.11, 38.97], [1.88, 6.11, 38.99], [3.76, 6.11, 37.57], [3.76, 10.14, 37.57], [3.76, 4.09, 36.27], [3.76, 8.12, 36.27], [-1.87, 8.12, 34.86], [1.88, 8.12, 34.86], [1.88, 10.14, 33.56], [1.88, 6.11, 33.56], [3.76, 6.11, 32.15], [3.76, 10.14, 32.15], [3.76, 4.08, 30.85], [3.76, 8.14, 30.86], [-1.88, 8.15, 29.45], [1.89, 8.15, 29.45], [-1.87, 6.1, 28.19], [1.88, 6.1, 28.19], [3.76, 5.84, 26.79], [3.76, 10.2, 26.64], [3.76, 7.98, 26.16]], "largest_force_eV_per_A": 0.052}, "notes_on_the_results": {"warnings": ["AlP's bare levels, and so the dipole, are those of its partly filled plane, and may be far from a real surface's. So may the line-up, where the crystals hardly bond.", "Alone, the slab of AlP has rearranged, moving an atom of Al by 1.7 Å. Its bare levels are that slab's, and the work is measured against it."]}, "run_times": ["structure search with the learned potential PET-MAD and D3 (228 atoms): 509 s on 16 vCPUs (Intel Xeon).", "r²SCAN+rVV10 potentials and edges of a bulk crystal in our DFT code, 2 runs (2 to 12 atoms): 6 to 12 s each on 16 vCPUs (AMD EPYC).", "HSE06 band edges of a bulk crystal in our DFT code, 2 runs (2 to 12 atoms): 4 to 10 s each on 16 vCPUs (AMD EPYC).", "r²SCAN+rVV10 relaxation of a slab in our DFT code, 5 runs (84 to 228 atoms): 53 to 765 s each on 16 vCPUs (AMD EPYC).", "r²SCAN+rVV10 single point of a slab in our DFT code, 5 runs (84 to 228 atoms): 35 to 240 s each on 16 vCPUs (AMD EPYC)."]}